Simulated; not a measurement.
{"material": "P-3m1 PtSe₂(0001) on P6₃/mmc InGaO₃(0001)", "family": "metals on semiconductors and insulators", "design": {"substrate": "InGaO3", "film": "PtSe2", "fit": 1}, "method": "One abrupt interface between two stoichiometric slabs in vacuum, at 0 K, with the film strained to the substrate. Each crystal was relaxed beforehand in r²SCAN+rVV10 in VASP. The learned potential PET-MAD ranked its faces and endings, and with D3 chose the arrangement, and but for a ferromagnet set the film's thinning and inner displacements and each slab's far face, which DFT holds as they are. r²SCAN+rVV10 in our DFT code (PAW, 480 eV, dipole correction) relaxed up to 6 Å on each side of the interface, and the same atoms of each slab alone, for up to three pairs of endings. The values are those of the pair with the highest work of separation less what its two cuts cost in the potential. Band edges are those of the unstrained bulk crystals in HSE06, plus any spin–orbit shift from r²SCAN in VASP, lined up by the atoms' potentials in each slab's middle, and followed to the interface along any field there.", "check_against_measurements": {"summary": "The barriers were compared with published measurements on 249 pairs, whatever face was measured and with a pair's two barriers related by its measured gap, and were 0.45 eV off for electrons and 0.53 for holes (root mean square), with the largest misses on wide gaps. Their differences between two substrates under one metal beat predicting none, though for electrons only narrowly without the gaps of over 5 eV, but those between two metals on one substrate didn't: they were 0.44 eV off against 0.38, though 70% of those measured at 0.2 eV or more had the right sign. The works were compared with those of 62 pairs, mostly from liquid drops on ceramics or glass and then raised by 28% (the median by which the solid metals' calculated surface energies exceed their liquids' measured surface tensions), and were 0.76 J/m² too high on average, most of all on nitrides, SiC and diamond, and their differences were worse than predicting none (1.04 against 0.54 J/m²). The dipole is unchecked. Where two metals' barriers were calculated to differ by 0.65 eV or more, the measured difference was typically a third of that, so a ranking of metals is the calculation's, and may not hold in real contacts. The 25 electron barriers that were calculated at 0.6 eV or less, with 1.5 eV or more for holes, were 0.5 eV too low on average. About a fifth of the library was added after this comparison: most of its magnets, ordered alloys and semimetals, every crystal of over 24 atoms, and those with Pr, Nd or a noble gas. Eleven electron barriers with those metals, seven of them Cr's, were then 0.77 eV off, or 0.43 without Cr on BN, which was 2.2 eV too low. Three more were stopped unfinished.", "properties": {"electron barrier": {"bar": "missed, with an error in a change of substrate of 0.63 eV, against a bar of 0.40 and 1.31 for predicting no change", "least_change_taken_as_resolved": "0.65 eV"}, "hole barrier": {"bar": "missed, with an error in a change of substrate of 0.80 eV, against a bar of 0.40 and 1.71 for predicting no change", "least_change_taken_as_resolved": "0.8 eV"}}, "failed": {"a barrier's change between two metals on one substrate": "an error of 0.44 eV, against a bar of 0.40 and 0.38 for predicting no change", "work of separation": "an error in a change of 1.04 J/m², against a bar of 0.45 and 0.54 for predicting no change"}}, "known_limit": "Against measurements of liquid metals on crystals with a gap, this method's works of separation did worse than predicting no change. They are those of ideal, clean faces, and can be many times the measured ones, above all on diamond, SiC and nitrides.", "warnings": ["InGaO₃'s bare levels, and so the dipole, are those of its partly filled plane, and may be far from a real surface's.", "Nothing tests whether the two crystals would react, or whether this interface could be grown. Other faces, endings or oxygen contents can give very different values."], "substrate": {"formula": "InGaO3", "space_group": "P6_3/mmc", "lattice_lengths_A": [3.322, 3.322, 12.027], "face": "(0001)", "cells_in_the_ending": 2, "outer_planes_before_relaxing": "GaO, O₂ at 2.0 Å", "hse06_gap_eV": 3.3, "spin_orbit_coupling_included": true, "bare_ionisation_energy_eV": 8.01, "bare_electron_affinity_eV": 4.71}, "film": {"formula": "PtSe2", "space_group": "P-3m1", "lattice_lengths_A": [3.73, 3.73, 5.346], "face": "(0001)", "cells_in_the_ending": 1, "outer_planes_before_relaxing": "Se, Pt at 1.3 Å, Se at 2.6 Å", "bare_work_function_eV": 5.01}, "fit": "3 cells of PtSe₂(0001) on 4 of InGaO₃(0001), with [01-10] along [11-20], in 38.2 Å² and 87 atoms; the film is strained by +2.8% and +2.8% in the plane and −4.1% along its normal", "values": {"electron_barrier_eV": 0.61, "hole_barrier_eV": 2.69, "work_of_separation_J_per_m2": 0.32, "shortest_distance_across_A": 3.03, "interface_dipole_eV": -0.31}, "standard_errors": {}, "definitions": {"electron_barrier_eV": "The substrate's conduction edge less the Fermi level.", "hole_barrier_eV": "The Fermi level less the substrate's valence edge.", "work_of_separation_J_per_m2": "The energy to part the interface into two relaxed slabs, with the film still strained.", "shortest_distance_across_A": "The shortest distance between an atom of the substrate and one of the film.", "interface_dipole_eV": "How far joining raises the film's levels against the substrate's, from where a common vacuum level puts them."}, "search": ["the learned potential PET-MAD, with D3's dispersion, relaxed 32 placings, and has a work of separation of 0.34 J/m² for this one", "InGaO₃(0001) is made neutral by a partly filled outer plane, and ends, before relaxing and in 2 cells of its face, in GaO, O₂ at 2.0 Å", "PtSe₂ ends, before relaxing and in one cell of its face, in Se, Pt at 1.3 Å, Se at 2.6 Å"], "other_endings": [], "bonding": "shortest distance across 3.03 Å (Se–O, the film's atom first); contacts within 1.17 times their covalent radii and 0.7 Å of both atoms' shortest: none", "structure": {"cell_A": [[-6.643, 0.0, 0.0], [3.322, -5.753, 0.0], [0.0, 0.0, 48.0]], "symbols": "Ga O O O In In O O Ga O Ga O O O In In O O Ga O Ga O O O In In O O O Ga Ga O O O In In O O Ga O Ga O O O In In O O Ga O Ga O O O In In O O O Ga Se Pt Se Se Pt Se Se Pt Se Se Pt Se Se Pt Se Se Pt Se Se Pt Se Se Pt Se Se Pt Se", "substrate_atoms": 60, "positions_from_the_learned_potential_A": [[-1.29, -4.58, 7.56], [-2.06, -3.11, 6.86], [-0.04, -1.94, 9.42], [-1.62, -4.77, 9.34], [1.62, -2.9, 10.38], [-1.63, -2.86, 10.53], [-1.67, -0.96, 11.54], [-3.31, -3.83, 11.46], [-1.66, -0.96, 13.46], [1.66, -2.88, 13.46], [-3.32, -3.84, 13.46], [-1.66, -2.88, 13.46], [-1.66, -0.96, 15.41], [-3.32, -3.84, 15.41], [1.66, -2.88, 16.46], [-1.66, -2.88, 16.46], [-0.0, -1.92, 17.52], [-1.66, -4.79, 17.52], [-0.0, -1.92, 19.47], [1.66, -2.88, 19.47], [-1.66, -4.79, 19.47], [-1.66, -2.88, 19.47], [0.0, -1.92, 21.39], [-1.66, -4.8, 21.48], [1.63, -2.89, 22.37], [-1.62, -2.85, 22.56], [-1.6, -0.93, 23.53], [-3.38, -3.86, 23.59], [-4.82, -2.77, 26.02], [-3.85, -4.14, 25.33], [-2.95, -1.71, 7.56], [-3.72, -0.23, 6.86], [1.62, -4.82, 9.42], [-3.28, -1.89, 9.34], [-0.04, -0.02, 10.38], [0.03, -5.73, 10.53], [-0.01, -3.84, 11.54], [-4.97, -0.95, 11.46], [-0.0, -3.84, 13.46], [0.0, 0.0, 13.46], [-4.98, -0.96, 13.46], [-3.32, 0.0, 13.46], [-0.0, -3.84, 15.41], [-4.98, -0.96, 15.41], [0.0, 0.0, 16.46], [-3.32, 0.0, 16.46], [1.66, -4.79, 17.52], [-3.32, -1.92, 17.52], [1.66, -4.79, 19.47], [0.0, 0.0, 19.47], [-3.32, -1.92, 19.47], [-3.32, 0.0, 19.47], [1.66, -4.79, 21.39], [-3.32, -1.92, 21.48], [-0.03, -0.02, 22.37], [0.04, -5.73, 22.57], [0.06, -3.8, 23.52], [-5.04, -0.99, 23.59], [-3.1, -5.62, 26.04], [-5.55, -1.28, 25.31], [1.09, -3.76, 41.14], [-1.13, -3.76, 39.9], [-0.02, -1.84, 38.66], [1.08, -3.75, 36.02], [-1.13, -3.75, 34.78], [-0.02, -1.83, 33.53], [1.09, -3.76, 30.92], [-1.12, -3.77, 29.7], [-0.03, -1.84, 28.46], [-2.23, -5.67, 41.14], [2.2, -5.67, 39.9], [-3.34, -3.76, 38.66], [-2.24, -5.67, 36.02], [2.19, -5.67, 34.78], [-3.34, -3.75, 33.53], [-2.24, -5.68, 30.93], [2.19, -5.68, 29.69], [-3.34, -3.75, 28.48], [-2.23, -1.84, 41.14], [-4.45, -1.84, 39.9], [-0.02, -5.67, 38.66], [-2.24, -1.83, 36.02], [-4.45, -1.83, 34.78], [-0.02, -5.67, 33.53], [-2.23, -1.85, 30.92], [-4.45, -1.84, 29.69], [-0.02, -5.68, 28.44]], "relaxed_positions_A": [[-1.29, -4.58, 7.56], [-2.06, -3.11, 6.86], [-0.04, -1.94, 9.42], [-1.62, -4.77, 9.34], [1.62, -2.9, 10.38], [-1.63, -2.86, 10.53], [-1.67, -0.96, 11.54], [-3.31, -3.83, 11.46], [-1.66, -0.96, 13.46], [1.66, -2.88, 13.46], [-3.32, -3.84, 13.46], [-1.66, -2.88, 13.46], [-1.66, -0.96, 15.41], [-3.32, -3.84, 15.41], [1.66, -2.88, 16.46], [-1.66, -2.88, 16.46], [0.0, -1.92, 17.52], [-1.66, -4.79, 17.52], [0.0, -1.92, 19.47], [1.66, -2.88, 19.47], [-1.66, -4.79, 19.47], [-1.66, -2.88, 19.47], [0.0, -1.91, 21.39], [-1.66, -4.8, 21.47], [1.64, -2.89, 22.38], [-1.62, -2.85, 22.57], [-1.6, -0.93, 23.53], [-3.37, -3.86, 23.59], [-4.84, -2.78, 26.0], [-3.86, -4.14, 25.33], [-2.95, -1.71, 7.56], [-3.72, -0.23, 6.86], [1.62, -4.82, 9.42], [-3.28, -1.89, 9.34], [-0.04, -0.02, 10.38], [0.03, -5.73, 10.53], [-0.01, -3.84, 11.54], [-4.97, -0.95, 11.46], [0.0, -3.84, 13.46], [0.0, 0.0, 13.46], [-4.98, -0.96, 13.46], [-3.32, 0.0, 13.46], [0.0, -3.84, 15.41], [-4.98, -0.96, 15.41], [0.0, 0.0, 16.46], [-3.32, 0.0, 16.46], [1.66, -4.79, 17.52], [-3.32, -1.92, 17.52], [1.66, -4.79, 19.47], [0.0, 0.0, 19.47], [-3.32, -1.92, 19.47], [-3.32, 0.0, 19.47], [1.66, -4.79, 21.39], [-3.32, -1.92, 21.47], [-0.02, -0.01, 22.37], [0.04, -5.73, 22.58], [0.05, -3.8, 23.52], [-5.04, -0.99, 23.58], [-3.11, -5.64, 26.01], [-5.58, -1.3, 25.3], [1.1, -3.76, 41.04], [-1.12, -3.76, 39.79], [-0.01, -1.84, 38.56], [1.09, -3.75, 35.92], [-1.12, -3.75, 34.67], [-0.02, -1.83, 33.43], [1.1, -3.76, 30.91], [-1.12, -3.76, 29.68], [-0.02, -1.84, 28.43], [-2.22, -5.68, 41.04], [2.2, -5.68, 39.79], [-3.33, -3.76, 38.56], [-2.23, -5.67, 35.92], [2.2, -5.67, 34.67], [-3.34, -3.75, 33.43], [-2.24, -5.68, 30.91], [2.2, -5.68, 29.67], [-3.33, -3.75, 28.44], [-2.22, -1.84, 41.04], [-4.44, -1.84, 39.79], [-0.01, -5.68, 38.56], [-2.23, -1.83, 35.92], [-4.44, -1.83, 34.67], [-0.02, -5.67, 33.43], [-2.23, -1.84, 30.9], [-4.44, -1.84, 29.67], [-0.02, -5.68, 28.4]], "largest_force_eV_per_A": 0.029}, "run_times": ["structure search with the learned potential PET-MAD and D3 (87 atoms): 146 s on 16 vCPUs (AMD EPYC).", "r²SCAN+rVV10 potentials and edges of a bulk crystal in our DFT code (10 atoms): 6 s on 16 vCPUs (AMD EPYC).", "HSE06 band edges of a bulk crystal in our DFT code (10 atoms): 8 s on 16 vCPUs (AMD EPYC).", "r²SCAN+rVV10 relaxation of a slab in our DFT code, 3 runs (27 to 87 atoms): 40 to 319 s each on 16 vCPUs (AMD EPYC).", "r²SCAN+rVV10 single point of a slab in our DFT code, 3 runs (27 to 87 atoms): 33 to 356 s each on 16 vCPUs (AMD EPYC)."]}